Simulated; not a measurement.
{"material": "P4₂/mnm PbO₂(110) on Fd-3m Gd₂Ti₂O₇(100)", "family": "junctions of semiconductors and insulators", "design": {"substrate": "Gd2Ti2O7", "film": "PbO2", "fit": 1}, "method": "Our DFT code. r²SCAN+rVV10 with PAW at 480 eV and a dipole correction, on two stoichiometric slabs that meet at one interface, in vacuum. A metal's slab is about 12 Å thick, and another's about 18 to 22 Å, or less in the densest crystals. The learned potential PET-MAD, with D3, thins the strained film, relaxes each slab's far face, and searches the placings of a few stored endings. It moves a magnetic metal, and some other magnets, only as a whole, and those thin as a usual metal does. For up to three pairs of endings, DFT then relaxes up to 6 Å on each side of the interface, with the rest of the film rigid, and the same atoms of each slab alone. The values are those of the pair with the highest work of separation less the cost of its two cuts, which is the potential's less what the bare slabs gain in DFT. Band edges are the unstrained bulk crystals' in HSE06, plus spin–orbit shifts from r²SCAN in VASP where an element is as heavy as Cu (in a magnet, only with Se, Br, Te or I). They are lined up by the atoms' potentials in each slab's middle, and followed to the interface along any field there. Where a metal's carriers enter r²SCAN's own bands, they are read just behind the relaxed atoms. The crystals were relaxed once beforehand in VASP's r²SCAN+rVV10, and PET-MAD ranked their faces.", "check_against_measurements": {"summary": "The valence offsets were compared with published measurements on 103 pairs, whatever face was measured, and the conduction offsets on 40, many of them derived from measured gaps. They were 0.91 and 0.93 eV off (root mean square). Half of the valence offsets were within 0.38 eV, but 19 missed by over 1 eV, and the worst by 3.9 eV. Sorted afterwards, those with a face that is said to be made neutral by a partly filled plane, or with a warning of a field, did no better than predicting no change, and those with a gap of over 6 eV were about 1.2 eV off. The work and the dipole are unchecked. About a fifth of the library was added after this comparison: most of its magnets, ordered alloys and semimetals, every crystal of over 24 atoms, and those with Pr, Nd or a noble gas.", "properties": {"valence offset": {"bar": "missed, with a mean error in a change of 0.92 eV, against a bar of 0.35 and 1.76 for predicting no change", "least_change_taken_as_resolved": "0.95 eV"}, "conduction offset": {"bar": "missed, with a mean error in a change of 0.70 eV, against a bar of 0.35 and 1.42 for predicting no change", "least_change_taken_as_resolved": "0.95 eV"}}}, "known_limit": "Where our DFT code holds a lanthanide's 4f shell in the core, it uses pslibrary's PAW files with an added f projector. That projector was set by agreement with VASP, so a repeat in VASP isn't wholly independent.", "no_result": "PbO₂ has no gap in HSE06 with spin–orbit coupling.", "run_times": ["r²SCAN+rVV10 potentials and edges of a bulk crystal in our DFT code (22 atoms): 9 s on 16 vCPUs (AMD EPYC).", "HSE06 band edges of a bulk crystal in our DFT code (22 atoms): 91 s on 60 vCPUs (AMD EPYC).", "r²SCAN+rVV10 potentials and edges of a bulk crystal in our DFT code (6 atoms): 19 s on 16 vCPUs (Intel Xeon).", "HSE06 band edges of a bulk crystal in our DFT code (6 atoms): 9 s on 16 vCPUs (AMD EPYC).", "structure search with the learned potential PET-MAD and D3 (172 atoms): 472 s on 16 vCPUs (AMD EPYC)."]}